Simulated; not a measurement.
{"property": "cleavage with guests", "host": "Co", "host_structure": "hcp", "plane": "(0 0 0 1)", "guest": "Hf on Co sites", "coverage": "4.78 per nm², which is 1 in 4 of the plane's own cells", "series": ["The cleavage of hcp Co on (0 0 0 1), with guests on Co sites, 1 in 4 cells", "The cleavage of hcp Co on (0 0 0 1), with Hf on Co sites"], "definition": "The guests lie in an ordered sheet at the cut. The work of separation is the energy to part the crystal at a cut, per unit area, and so is the sum of the two new faces' energies. The rigid one moves the two sides apart with no atom relaxed, and the traction is its slope with the opening. The relaxed work's change for each guest is the guest's energy on the new face less that in the crystal, which is the segregation energy in Rice and Wang's theory of embrittlement. A negative one weakens the crystal. The number of guests is fixed, as in a fast fracture, and every cell is neutral. The relaxed work takes them from their lowest form in the crystal to their lowest on a face, and the rigid one parts the crystal as it has relaxed around them. The rigid values are those of one cut. The cut one layer further along, or one that leaves the guests on the other half, can be weaker. Other defects of the same atoms in the crystal, such as an interstitial guest beside a vacancy, weren't searched, and may be lower. The z axis is the plane's normal, so a slab's upper face is (0 0 0 1).", "method": "PBEsol in VASP 6.6.1 (a patched build), on 32 sites that are 15.9 Å thick, in a cell of 4.91 × 4.91 Å at 60°, with about 12.5 Å of vacuum once they're apart. The learned potential PET-OMat ranked the plane's cuts, of which PBEsol's lowest was taken, and searched the clean faces for a reconstruction in this cell. It then relaxed the guest from the faces' outermost Co sites, and from each sort of Co site in the crystal, in 22 relaxations. PBEsol relaxed the lowest forms, and every value and structure here is DFT's. In the crystal the plane's lattice and the cell's lean were held, and its height relaxed on the coarser mesh, so the traction at no opening isn't quite zero. The guest was given no moment of its own in its relaxations. Proposed forms in which a layer peels off, or a whole dense plane of a clean face slides onto other sites, were left out, since in a metastable crystal they begin another phase. The slab's middle, with 8 of its atoms, was held as in the crystal. The rest was relaxed on 36 k-points, and the energy is on 81 k-points, with Methfessel–Paxton smearing of 0.16 eV and, where its faces differ, a dipole correction. A relaxation had that only if the slab has a gap and its two vacuum levels differ by over 1 eV. The closed cell has the same points in the plane, and its cut was opened by lengthening its third vector, with fewer points along that as it opens, which can move the curve's tail by up to 3% of the work. All values are from plane waves to 600 eV and the PAW datasets Co_sv_GW and Hf_sv_GW. Stresses were corrected for the basis's Pulay stress. The runs had collinear spin, from a ferromagnetic start. r²SCAN, RPBE and r²SCAN+rVV10 repeated the key energies, and the traction at PBEsol's peak, as single points on its structures, strained to their own lattices, but for r²SCAN+rVV10, which is on r²SCAN's. The other functionals had the starting moments of PBEsol's magnetic states, and tried no others. Bader's charges are from critic2. Neighbours are listed out to 2.98 Å, or to 1.22 times the nearest one's distance if that is more, and gaps are those on the k-mesh. There is no spin–orbit coupling, zero-point motion or temperature.", "known_errors": "On the cases calculated so far, the main method missed its check against published measurements, most of them taken from abstracts or at second hand: against solutes' measured enthalpies of segregation to elements' surfaces, the sign was right in 63 of 69. The size was off by 85% (0.33 eV) at the median of 30, and typically 1.7 times the measured one, and the order was right in 87% of the pairs whose measurements differ by over 30%. In a few tests, a finer k-mesh, a thicker slab or single points in a second code, our DFT code, moved a guest's change in the relaxed work by about 0.01 eV, or under 1% of its cell's work. A harder search of 9 random cases moved none by over 0.01 eV. Those forms are included, but a face, or a guest on a site, may have a lower one too. The changes in the rigid work and the traction depend far more on the guest's form, and on how it lies to the cut: with N in AlN, two equally low forms give the first as 0.0 and −1.0 eV. r²SCAN overstates ferromagnetic metals' moments, so PBEsol is the main method here.", "change_in_the_relaxed_work_eV_per_guest": {"PBEsol": -0.87, "r2SCAN": -0.71, "RPBE": -0.66, "r2SCAN+rVV10": -0.74}, "agreement_on_that_change": "The methods agree on the sign. They span 0.21 eV, or 28% of their mean size.", "change_in_the_relaxed_work_percent": {"PBEsol": -13.2, "r2SCAN": -12.4, "RPBE": -12.6, "r2SCAN+rVV10": -11.0}, "change_in_the_rigid_work_eV_per_guest": {"PBEsol": -0.3, "r2SCAN": -0.18, "RPBE": -0.19, "r2SCAN+rVV10": -0.2}, "change_in_the_peak_traction_percent": {"PBEsol": -7.7, "r2SCAN": -8.0, "RPBE": -7.0, "r2SCAN+rVV10": -7.8}, "agreement_on_the_traction's_change": "The methods agree on the sign. They span 1 percentage points, or 13% of their mean size.", "relaxed_work_of_separation_J_per_m2": {"with_guests": {"PBEsol": 4.4, "r2SCAN": 3.84, "RPBE": 3.32, "r2SCAN+rVV10": 4.52}, "clean": {"PBEsol": 5.07, "r2SCAN": 4.38, "RPBE": 3.8, "r2SCAN+rVV10": 5.07}}, "peak_traction_GPa": {"with_guests": {"PBEsol": 33.5, "r2SCAN": 32.0, "RPBE": 26.9, "r2SCAN+rVV10": 34.0}, "clean": {"PBEsol": 36.3, "r2SCAN": 34.7, "RPBE": 28.9, "r2SCAN+rVV10": 36.9}}, "cut": {"bonds_broken_in_the_cell": "12 Co–Co of 2.44 Å", "outermost_atoms": "4 Co on both faces", "gap_between_its_atomic_planes_ang": 1.98}, "perfect_crystal_PBEsol": {"space_group": "P6_3/mmc (194)", "conventional_cell_to_which_the_indices_refer": {"a_ang": 2.457, "c_ang": 3.969, "gamma": 120.0}, "atoms": [{"element": "Co", "neighbours_ang": "6 Co at 2.439, 6 Co at 2.457", "bader_charge_e": 0.0, "moment_muB": 1.64}]}, "guest_in_the_crystal_PBEsol": {"distance_from_the_cut's_middle_ang": 1.07, "neighbours_ang": "6 Co at 2.457, 6 Co at 2.589", "bader_charge_e": 1.27, "moment_muB": -0.4, "expansion_along_the_normal_ang": 0.23, "starts_on_the_coarser_mesh": [{"start": "one of the search's", "ended": "as the one given"}], "structure": {"cell_ang": [[4.915, 0.0, 0.0], [2.457, 4.256, 0.0], [0.0, 0.0, 16.103]], "atoms_ang": ["Co -1.229 -0.742 1.137", "Co -1.229 0.709 3.064", "Co -1.229 -0.711 5.061", "Co -1.229 0.709 7.045", "Co -1.229 -0.711 9.029", "Co -1.229 0.709 11.026", "Co -1.229 -0.742 12.952", "Co 0.028 1.435 1.137", "Co -0.008 2.842 3.083", "Co 0.002 1.420 5.061", "Co 0.002 2.836 7.045", "Co 0.002 1.420 9.029", "Co -0.008 2.842 11.007", "Co 0.028 1.435 12.952", "Co 0.011 2.831 15.096", "Co 1.229 -0.709 0.970", "Co 1.229 0.700 3.083", "Co 1.229 -0.709 5.068", "Co 1.229 0.712 7.045", "Co 1.229 -0.709 9.022", "Co 1.229 0.700 11.007", "Co 1.229 -0.709 13.120", "Co 1.229 0.722 15.096", "Co 2.429 1.435 1.137", "Co 2.466 2.842 3.083", "Co 2.456 1.420 5.061", "Co 2.455 2.836 7.045", "Co 2.456 1.420 9.029", "Co 2.466 2.842 11.007", "Co 2.429 1.435 12.952", "Co 2.446 2.831 15.096", "Hf -1.229 0.709 15.096"]}}, "guest_on_a_face_PBEsol": {"face": "upper", "height_over_the_host's_outermost_atom_ang": 0.57, "neighbours_ang": "6 Co at 2.522, 3 Co at 2.853", "bader_charge_e": 1.21, "moment_muB": -0.44, "work_function_eV": {"upper_face": 3.9, "lower_face": 5.13}, "moment_muB_per_cell": 47.17, "starts_on_the_coarser_mesh": [{"start": "one of the search's", "ended": "as the one given"}], "structure": {"cell_ang": [[4.915, 0.0, 0.0], [2.457, 4.256, 0.0], [0.0, 0.0, 26.4]], "atoms_ang": ["Co -1.229 -0.709 6.299", "Co -1.229 0.710 8.227", "Co -1.229 -0.708 10.235", "Co -1.229 0.710 12.203", "Co -1.229 -0.709 14.188", "Co -1.229 0.710 16.155", "Co -1.229 -0.697 18.150", "Co 0.000 1.419 6.299", "Co -0.001 2.838 8.226", "Co -0.001 1.418 10.235", "Co 0.000 2.838 12.203", "Co 0.000 1.419 14.188", "Co 0.004 2.835 16.170", "Co -0.011 1.413 18.150", "Co -0.002 2.839 20.066", "Co 1.228 -0.709 6.300", "Co 1.228 0.709 8.226", "Co 1.228 -0.709 10.235", "Co 1.228 0.710 12.203", "Co 1.228 -0.709 14.188", "Co 1.228 0.714 16.170", "Co 1.228 -0.709 18.139", "Co 1.228 0.708 20.066", "Co 2.457 1.419 6.299", "Co 2.457 2.838 8.226", "Co 2.458 1.418 10.235", "Co 2.457 2.838 12.203", "Co 2.457 1.419 14.188", "Co 2.453 2.835 16.170", "Co 2.467 1.413 18.150", "Co 2.459 2.839 20.066", "Hf -1.229 0.710 20.632"]}}, "clean_slab_PBEsol": {"work_function_eV": 5.13, "moment_muB_per_cell": 51.3, "largest_move_from_the_crystal's_sites_ang": 0.04}, "rigid_opening_with_guests_PBEsol": {"columns": ["opening_ang", "energy_J_per_m2", "traction_GPa", "largest_moment_muB"], "rows": ["0 | 0.0 | 0.1 | 1.65", "0.25 | 0.377 | 25.8 | 1.68", "0.45 | 0.978 | 32.7 | 1.74", "0.56 | 1.344 | 33.5 | 1.76", "0.65 | 1.645 | 33.0 | 1.77", "0.9 | 2.428 | 29.0 | 1.79", "1.4 | 3.609 | 18.4 | 1.81", "2.2 | 4.525 | 6.44 | 1.81", "apart | 4.917 | – | 1.8"]}, "rigid_opening_clean_PBEsol": {"columns": ["opening_ang", "energy_J_per_m2", "traction_GPa", "largest_moment_muB"], "rows": ["0 | 0.0 | -0.28 | 1.64", "0.25 | 0.416 | 28.7 | 1.7", "0.45 | 1.076 | 35.7 | 1.74", "0.54 | 1.403 | 36.3 | 1.75", "0.65 | 1.801 | 35.6 | 1.76", "0.9 | 2.638 | 30.7 | 1.77", "1.4 | 3.866 | 18.5 | 1.77", "2.2 | 4.782 | 6.15 | 1.76", "apart | 5.146 | – | 1.75"]}, "run_times": ["PBEsol relaxation of the crystal, in VASP (2 atoms): 621 s on 16 vCPUs (AMD EPYC).", "a search of cuts and their faces on the learned potential PET-OMat (8 atoms): 59 s on 16 vCPUs (Intel Xeon).", "PBEsol relaxation of a slab, in VASP (8 atoms): 302 s on 16 vCPUs (AMD EPYC).", "PBEsol relaxation of a slab, from a shake, in VASP (8 atoms): 1,439 s on 16 vCPUs (AMD EPYC).", "a search of faces in a wider cell on the learned potential PET-OMat (32 atoms): 174 s on 16 vCPUs (AMD EPYC).", "PBEsol relaxation of a slab, in VASP, 2 runs (32 atoms): 1,550 to 7,764 s each on 32 vCPUs (AMD EPYC).", "PBEsol relaxation of a slab, from a shake, in VASP (32 atoms): 11,668 s on 32 vCPUs (AMD EPYC).", "a search of a guest's sites on the learned potential PET-OMat (32 atoms): 76 s on 16 vCPUs (AMD EPYC).", "PBEsol single point of the closed cell, in VASP, 3 runs (32 atoms): 987 to 4,383 s each on 32 vCPUs (AMD EPYC, Intel Xeon).", "PBEsol single point of a slab, in VASP, 6 runs (32 atoms): 1,635 to 4,269 s each on 32 vCPUs (AMD EPYC, Intel Xeon).", "PBEsol single point of a partly opened cut, in VASP, 15 runs (32 atoms): 1,065 to 10,916 s each on 32 vCPUs (AMD EPYC, Intel Xeon).", "r²SCAN relaxation of the crystal, in VASP (2 atoms): 538 s on 16 vCPUs (AMD EPYC).", "r²SCAN single point of the closed cell, in VASP, 2 runs (32 atoms): 1,432 to 3,774 s each on 32 vCPUs (AMD EPYC, Intel Xeon).", "r²SCAN single point of a slab, in VASP, 4 runs (32 atoms): 1,884 to 5,081 s each on 32 vCPUs (AMD EPYC, Intel Xeon).", "r²SCAN single point of a partly opened cut, in VASP, 2 runs (32 atoms): 2,935 to 3,553 s each on 32 vCPUs (AMD EPYC).", "RPBE relaxation of the crystal, in VASP (2 atoms): 219 s on 16 vCPUs (AMD EPYC).", "RPBE single point of the closed cell, in VASP, 2 runs (32 atoms): 1,320 to 12,224 s each on 32 vCPUs (AMD EPYC).", "RPBE single point of a slab, in VASP, 5 runs (32 atoms): 1,266 to 15,176 s each on 32 vCPUs (AMD EPYC, Intel Xeon).", "RPBE single point of a partly opened cut, in VASP, 2 runs (32 atoms): 1,412 to 3,195 s each on 32 vCPUs (AMD EPYC, Intel Xeon).", "r²SCAN+rVV10 single point of the closed cell, in VASP, 2 runs (32 atoms): 2,152 to 3,481 s each on 32 vCPUs (AMD EPYC, Intel Xeon).", "r²SCAN+rVV10 single point of a slab, in VASP, 5 runs (32 atoms): 2,270 to 9,541 s each on 32 vCPUs (AMD EPYC, Intel Xeon).", "r²SCAN+rVV10 single point of a partly opened cut, in VASP, 2 runs (32 atoms): 2,869 to 3,358 s each on 32 vCPUs (AMD EPYC).", "PBEsol relaxation of the crystal with its guest, in VASP (32 atoms): 11,820 s on 32 vCPUs (AMD EPYC)."]}